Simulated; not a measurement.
{"material": "R-3c LaAlO₃(01-12) on Cmce Ta₃I₇(001)", "family": "junctions of semiconductors and insulators", "design": {"substrate": "Ta3I7", "film": "LaAlO3", "fit": 1}, "method": "One abrupt interface between two stoichiometric slabs in vacuum, at 0 K, with the film strained to the substrate. Indices are on the axes of each space group's standard setting. Each crystal was relaxed beforehand in r²SCAN+rVV10 in VASP. The learned potential PET-MAD ranked its faces and endings, and with D3 chose the arrangement, and but for magnetic metals and some other magnets set the film's thinning and inner displacements and each slab's far face, which DFT holds as they are. r²SCAN+rVV10 in our DFT code (PAW, 480 eV, dipole correction) relaxed up to 6 Å on each side of the interface, and the same atoms of each slab alone, for up to three pairs of endings. The values are those of the pair with the highest work of separation less the cost of its two cuts, which is the potential's less what the bare slabs gain in DFT. A further search with PET-MAD and D3 then tried LaAlO₃(01-12) with another cut, which needs a doubled cell. Its best pair of endings was relaxed in the same way, with its next if that was within 0.5 J/m², unless the potential put them over 1.5 J/m² behind the first search's best. They're ranked against single points of the first search's leading pair on that build, whose relaxed bare substrate they use where they share it. In that ranking the cuts' costs are from the bare slabs' DFT energies, with the potential's allowance for one face of a slab having relaxed more than the other. Any lead of under 0.4 J/m² then counts as a tie. Band edges are those of the unstrained bulk crystals in HSE06, plus any spin–orbit shift, lined up by the atoms' potentials in each slab's middle, and followed to the interface along any field there. The spin–orbit shifts of Ta₃I₇ and LaAlO₃ are from r²SCAN in VASP. For LaAlO₃, VASP's first run ended with a residual of over 0.02 in its density, so the shifts are a second's, which left the kinetic energy's density unmixed.", "check_against_measurements": {"summary": "The valence offsets were compared with published measurements on 103 pairs, whatever face was measured, and the conduction offsets on 40, many of them derived from measured gaps. They were 0.91 and 0.93 eV off (root mean square). Half of the valence offsets were within 0.38 eV, but 19 missed by over 1 eV, and the worst by 3.9 eV. Sorted afterwards, those with a face that is said to be made neutral by a partly filled plane, or with a warning of a field, did no better than predicting no change, and those with a gap of over 6 eV were about 1.2 eV off. The work and the dipole are unchecked. About a fifth of the library was added after this comparison: most of its magnets, ordered alloys and semimetals, every crystal of over 24 atoms, and those with Pr, Nd or a noble gas.", "properties": {"valence offset": {"bar": "missed, with a mean error in a change of 0.92 eV, against a bar of 0.35 and 1.76 for predicting no change", "least_change_taken_as_resolved": "0.95 eV"}, "conduction offset": {"bar": "missed, with a mean error in a change of 0.70 eV, against a bar of 0.35 and 1.42 for predicting no change", "least_change_taken_as_resolved": "0.95 eV"}}}, "warnings": ["Only those faces of Ta₃I₇ that have small cells were tried, so it may have one of lower energy.", "Nothing tests how far the two crystals would react in time, or whether this interface could be grown. Other faces, endings or oxygen contents can give very different values."], "caution": "Some of these results are doubtful; see the notes after them.", "substrate": {"formula": "Ta3I7", "space_group": "Cmce", "lattice_lengths_A": [15.132, 14.595, 12.597], "face": "(001)", "cells_in_the_ending": 1, "outer_planes_before_relaxing": "I₂, I₂ at 0.3 Å, Ta₂ at 2.0 Å, Ta at 2.4 Å (the cut goes through a plane of I₅, and leaves it partly filled, with I₂)", "on_the_relaxed_bare_face": "each element's outermost atom lies at a depth of 0.0 Å for I and 2.0 Å for Ta", "hse06_gap_eV": 1.24, "r2scan_rvv10_gap_without_spin_orbit_coupling_eV": 0.93, "spin_orbit_coupling_included": true, "bare_ionisation_energy_eV": 5.57, "bare_electron_affinity_eV": 4.33}, "film": {"formula": "LaAlO3", "space_group": "R-3c", "lattice_lengths_A": [5.35, 5.35, 13.066], "face": "(01-12)", "cells_in_the_ending": 2, "outer_planes_before_relaxing": "La₂O₂, Al₄O₈ at 1.9 Å", "on_the_relaxed_bare_face": "each element's outermost atom lies at a depth of 0.0 Å for O, 0.3 Å for La and 1.9 Å for Al", "note": "The lattice lengths are the unstrained crystal's, and the bare levels the strained film's.", "hse06_gap_eV": 5.29, "r2scan_rvv10_gap_without_spin_orbit_coupling_eV": 4.34, "spin_orbit_coupling_included": true, "bare_ionisation_energy_eV": 4.95, "bare_electron_affinity_eV": -0.34}, "fit": "4 cells of LaAlO₃(01-12) on 1 of Ta₃I₇(001), with [2-1-10] along [1-10], in 110.4 Å² and 280 atoms; the film is strained by +0.1% and −3.5% in the plane and +1.6% along its normal", "values": {"valence_offset_eV": -0.23, "conduction_offset_eV": 3.81, "work_of_separation_J_per_m2": 0.27, "shortest_distance_across_A": 2.67, "interface_dipole_eV": -0.86, "alignment": "straddling (type I), with the lower conduction edge in Ta₃I₇ and the higher valence edge in Ta₃I₇"}, "standard_errors": {}, "definitions": {"valence_offset_eV": "The film's valence edge less the substrate's.", "conduction_offset_eV": "The film's conduction edge less the substrate's.", "work_of_separation_J_per_m2": "The energy to part the interface into two relaxed slabs, with the film still strained.", "shortest_distance_across_A": "The shortest distance between an atom of the substrate and one of the film.", "interface_dipole_eV": "How far joining raises the film's levels against the substrate's, from where a common vacuum level puts them."}, "search": ["the learned potential PET-MAD, with D3's dispersion, relaxed 32 placings in its first search and 32 more in its further one, and has a work of separation of 0.45 J/m² for the reported placing", "Ta₃I₇ ends, before relaxing and in one cell of its face, in I₂, I₂ at 0.3 Å, Ta₂ at 2.0 Å, Ta at 2.4 Å (the cut goes through a plane of I₅, and leaves it partly filled, with I₂)", "LaAlO₃(01-12) is made neutral by a partly filled outer plane, and ends, before relaxing and in 2 cells of its face, in La₂O₂, Al₄O₈ at 1.9 Å"], "other_endings": null, "bonding": "shortest distance across 2.67 Å (O–I, the film's atom first); contacts within 1.17 times their covalent radii and 0.7 Å of both atoms' shortest: La–I 1.8 per nm² at 3.25–3.45 Å", "structure": {"cell_A": [[10.512, 0.0, 0.0], [0.38, 10.505, 0.0], [0.0, 0.0, 60.48]], "symbols": "I I I I Ta Ta Ta I I I I I I Ta Ta Ta I I I I I I I I Ta Ta Ta I I I I I I Ta Ta Ta I I I I I I I I Ta Ta Ta I I I I I I Ta Ta Ta I I I I I I I I Ta Ta Ta I I I I I I Ta Ta Ta I I I I La La O O O O O O Al Al Al Al O O O O La La O O La La O O O O O O Al Al Al Al O O O O La La O O La La O O O O O O Al Al Al Al O O O O La La O O La La O O O O O O Al Al Al Al O O O O La La O O La La O O O O O O Al Al Al Al O O O O La La O O La La O O O O O O Al Al Al Al O O O O La La O O La La O O O O O O Al Al Al Al O O O O La La O O La La O O O O O O Al Al Al Al O O O O La La O O La La O O O O O O Al Al Al Al O O O O La La O O La La O O O O O O Al Al Al Al O O O O La La O O", "substrate_atoms": 80, "positions_from_the_learned_potential_A": [[1.86, 9.15, 7.13], [9.62, 6.6, 7.32], [0.45, 2.34, 7.46], [8.55, 10.26, 7.46], [10.33, 8.82, 9.12], [1.57, 0.48, 9.22], [9.44, 1.11, 9.56], [1.39, 6.82, 10.32], [4.07, 9.45, 10.23], [8.09, 7.81, 10.48], [2.85, 2.67, 10.42], [9.53, 3.7, 10.67], [6.85, 1.13, 10.69], [1.44, 9.4, 11.4], [0.56, 1.66, 11.82], [9.22, 9.99, 11.81], [4.08, 6.67, 13.44], [10.53, 8.2, 13.52], [2.31, 0.28, 13.52], [1.29, 4.11, 13.64], [6.74, 9.36, 13.64], [5.09, 2.95, 13.76], [7.76, 5.53, 13.76], [9.14, 1.42, 13.84], [6.01, 6.9, 15.46], [3.78, 4.75, 15.46], [6.51, 4.15, 15.87], [4.47, 8.95, 16.61], [1.78, 6.36, 16.61], [8.25, 7.95, 16.79], [2.65, 2.55, 16.79], [6.42, 1.55, 16.96], [9.11, 4.14, 16.96], [4.38, 6.36, 17.71], [4.88, 3.61, 18.11], [7.11, 5.76, 18.11], [1.75, 9.08, 19.74], [5.81, 7.55, 19.81], [3.13, 4.98, 19.81], [9.6, 6.4, 19.94], [4.15, 1.14, 19.94], [0.36, 2.3, 20.06], [8.58, 10.23, 20.06], [6.82, 3.83, 20.14], [10.33, 8.86, 21.76], [1.66, 0.51, 21.76], [9.45, 1.1, 22.17], [1.36, 6.81, 22.91], [4.04, 9.39, 22.91], [8.09, 7.8, 23.09], [2.8, 2.7, 23.09], [9.53, 3.7, 23.26], [6.85, 1.11, 23.26], [1.44, 9.4, 24.0], [0.57, 1.64, 24.41], [9.23, 10.0, 24.41], [4.08, 6.67, 26.03], [10.53, 8.2, 26.11], [2.31, 0.28, 26.11], [1.29, 4.11, 26.24], [6.74, 9.36, 26.24], [5.09, 2.95, 26.36], [7.76, 5.53, 26.36], [9.14, 1.42, 26.44], [5.98, 6.91, 28.07], [3.72, 4.72, 28.0], [6.46, 4.17, 28.5], [4.4, 8.96, 29.19], [1.69, 6.4, 29.06], [8.18, 7.98, 29.68], [2.56, 2.48, 29.25], [6.42, 1.55, 29.57], [9.05, 4.23, 29.91], [4.25, 6.34, 30.21], [4.73, 3.55, 30.6], [6.83, 5.74, 30.72], [5.58, 7.53, 32.54], [2.86, 4.85, 32.18], [3.99, 1.14, 32.49], [6.44, 3.83, 32.8], [6.48, 1.64, 53.11], [9.3, 9.44, 53.11], [8.75, 1.62, 53.35], [7.03, 9.47, 53.35], [5.39, 8.1, 51.45], [5.03, 0.36, 51.59], [10.62, 8.21, 51.46], [10.32, 0.19, 51.57], [3.75, 1.59, 51.21], [6.62, 9.5, 51.45], [9.16, 1.6, 51.45], [1.51, 9.49, 51.21], [7.68, 0.32, 51.31], [8.01, 8.2, 51.28], [2.42, 0.31, 51.12], [2.75, 8.19, 51.23], [4.09, 9.47, 49.48], [6.46, 1.61, 49.45], [6.58, 9.54, 49.49], [3.97, 1.6, 49.41], [9.31, 9.47, 49.46], [1.17, 1.61, 49.47], [1.3, 9.51, 49.4], [9.19, 1.57, 49.49], [2.53, 0.21, 47.61], [2.64, 8.09, 47.65], [7.79, 0.21, 47.61], [7.89, 8.09, 47.65], [1.46, 9.5, 47.53], [3.81, 1.62, 47.53], [6.72, 9.5, 47.53], [9.06, 1.62, 47.53], [5.27, 8.27, 47.46], [5.17, 0.39, 47.42], [10.53, 8.27, 47.46], [10.42, 0.39, 47.42], [1.17, 1.62, 45.62], [4.1, 9.51, 45.61], [3.69, 1.65, 45.62], [1.59, 9.47, 45.62], [6.43, 1.62, 45.62], [9.36, 9.51, 45.61], [8.94, 1.65, 45.62], [6.84, 9.47, 45.62], [10.7, 8.1, 43.77], [10.24, 0.22, 43.81], [5.45, 8.1, 43.77], [4.98, 0.22, 43.81], [9.06, 1.63, 43.7], [1.46, 9.51, 43.7], [3.81, 1.63, 43.7], [6.72, 9.51, 43.7], [2.36, 0.4, 43.62], [2.83, 8.28, 43.58], [7.62, 0.4, 43.62], [8.08, 8.28, 43.58], [9.34, 9.51, 41.78], [1.19, 1.64, 41.77], [1.34, 9.54, 41.78], [9.19, 1.61, 41.78], [4.09, 9.51, 41.78], [6.44, 1.64, 41.77], [6.6, 9.54, 41.78], [3.93, 1.61, 41.78], [7.79, 0.23, 39.93], [7.89, 8.11, 39.97], [2.53, 0.23, 39.93], [2.64, 8.11, 39.97], [6.72, 9.52, 39.86], [9.06, 1.64, 39.84], [1.48, 9.51, 39.85], [3.81, 1.64, 39.86], [10.53, 8.29, 39.81], [10.42, 0.41, 39.75], [5.27, 8.3, 39.82], [5.18, 0.42, 39.77], [6.45, 1.64, 37.9], [9.39, 9.55, 37.92], [8.92, 1.67, 37.93], [6.89, 9.49, 37.99], [1.16, 1.65, 37.92], [4.09, 9.55, 37.89], [3.67, 1.66, 37.99], [1.6, 9.47, 37.93], [5.38, 8.19, 36.27], [5.07, 0.31, 36.2], [10.62, 8.19, 36.13], [10.31, 0.3, 36.15], [4.05, 6.91, 36.18], [6.68, 9.51, 36.17], [9.16, 6.91, 35.94], [1.54, 9.52, 35.96], [7.7, 0.29, 35.92], [8.0, 8.31, 35.8], [2.42, 0.4, 35.98], [2.76, 8.16, 35.85], [9.37, 9.58, 34.25], [1.35, 6.94, 34.3], [1.12, 9.5, 34.08], [9.58, 6.89, 34.06], [6.67, 6.89, 53.11], [9.11, 4.18, 53.11], [8.94, 6.88, 53.35], [6.84, 4.22, 53.35], [5.2, 2.85, 51.45], [5.22, 5.61, 51.59], [10.43, 2.96, 51.46], [10.51, 5.44, 51.57], [3.94, 6.85, 51.21], [6.43, 4.25, 51.45], [9.35, 6.85, 51.45], [1.32, 4.24, 51.21], [7.87, 5.58, 51.31], [7.82, 2.95, 51.28], [2.61, 5.56, 51.12], [2.56, 2.94, 51.23], [3.9, 4.22, 49.48], [6.65, 6.86, 49.45], [6.39, 4.29, 49.49], [4.16, 6.85, 49.41], [9.12, 4.21, 49.46], [1.36, 6.87, 49.47], [1.11, 4.25, 49.4], [9.38, 6.83, 49.49], [2.72, 5.47, 47.61], [2.45, 2.84, 47.65], [7.98, 5.47, 47.61], [7.7, 2.84, 47.65], [1.27, 4.24, 47.53], [4.0, 6.87, 47.53], [6.53, 4.24, 47.53], [9.25, 6.87, 47.53], [5.08, 3.02, 47.46], [5.36, 5.65, 47.42], [10.34, 3.02, 47.46], [10.61, 5.65, 47.42], [1.36, 6.87, 45.62], [3.91, 4.25, 45.61], [3.87, 6.9, 45.62], [1.4, 4.22, 45.62], [6.62, 6.87, 45.62], [9.17, 4.25, 45.61], [9.13, 6.9, 45.62], [6.65, 4.22, 45.62], [10.51, 2.85, 43.77], [10.43, 5.48, 43.81], [5.26, 2.85, 43.77], [5.17, 5.48, 43.81], [9.25, 6.88, 43.7], [1.28, 4.25, 43.7], [4.0, 6.88, 43.7], [6.53, 4.25, 43.7], [2.55, 5.66, 43.62], [2.64, 3.03, 43.58], [7.81, 5.66, 43.62], [7.89, 3.03, 43.58], [9.15, 4.25, 41.78], [1.38, 6.89, 41.77], [1.15, 4.28, 41.78], [9.38, 6.86, 41.78], [3.9, 4.25, 41.78], [6.63, 6.89, 41.77], [6.41, 4.28, 41.78], [4.12, 6.86, 41.78], [7.98, 5.49, 39.93], [7.7, 2.86, 39.97], [2.72, 5.49, 39.93], [2.45, 2.86, 39.97], [6.53, 4.26, 39.86], [9.24, 6.89, 39.84], [1.29, 4.26, 39.84], [4.0, 6.89, 39.86], [10.34, 3.03, 39.81], [10.61, 5.66, 39.75], [5.08, 3.05, 39.82], [5.37, 5.67, 39.78], [6.63, 6.88, 37.91], [9.19, 4.28, 37.92], [9.11, 6.94, 37.92], [6.68, 4.25, 37.99], [1.34, 6.89, 37.94], [3.91, 4.28, 37.89], [3.85, 6.91, 38.0], [1.42, 4.23, 37.93], [5.2, 2.94, 36.25], [5.25, 5.57, 36.19], [10.45, 2.93, 36.15], [10.51, 5.57, 36.15], [3.87, 1.66, 36.15], [6.5, 4.27, 36.16], [8.99, 1.65, 35.94], [1.37, 4.26, 35.98], [7.89, 5.55, 35.96], [7.83, 3.06, 35.87], [2.61, 5.67, 35.96], [2.58, 2.9, 35.87], [9.25, 4.31, 34.28], [1.19, 1.61, 34.25], [0.96, 4.22, 34.13], [9.41, 1.62, 34.07]], "relaxed_positions_A": [[1.86, 9.15, 7.13], [9.62, 6.6, 7.32], [0.45, 2.34, 7.46], [8.55, 10.26, 7.46], [10.33, 8.82, 9.12], [1.57, 0.48, 9.22], [9.44, 1.11, 9.56], [1.39, 6.82, 10.32], [4.07, 9.45, 10.23], [8.09, 7.81, 10.48], [2.85, 2.67, 10.42], [9.53, 3.7, 10.67], [6.85, 1.13, 10.69], [1.44, 9.4, 11.4], [0.56, 1.66, 11.82], [9.22, 9.99, 11.81], [4.08, 6.67, 13.44], [10.53, 8.2, 13.52], [2.31, 0.28, 13.52], [1.29, 4.11, 13.64], [6.74, 9.36, 13.64], [5.09, 2.95, 13.76], [7.76, 5.53, 13.76], [9.14, 1.42, 13.84], [6.01, 6.9, 15.46], [3.78, 4.75, 15.46], [6.51, 4.15, 15.87], [4.47, 8.95, 16.61], [1.78, 6.36, 16.61], [8.25, 7.95, 16.79], [2.65, 2.55, 16.79], [6.42, 1.55, 16.96], [9.11, 4.14, 16.96], [4.38, 6.36, 17.71], [4.88, 3.61, 18.11], [7.11, 5.76, 18.11], [1.75, 9.08, 19.74], [5.81, 7.55, 19.81], [3.13, 4.98, 19.81], [9.6, 6.4, 19.94], [4.15, 1.14, 19.94], [0.36, 2.3, 20.06], [8.58, 10.23, 20.06], [6.82, 3.83, 20.14], [10.33, 8.86, 21.76], [1.66, 0.51, 21.76], [9.45, 1.1, 22.17], [1.36, 6.81, 22.91], [4.04, 9.39, 22.91], [8.09, 7.8, 23.09], [2.8, 2.7, 23.09], [9.53, 3.7, 23.26], [6.85, 1.11, 23.26], [1.44, 9.4, 24.0], [0.57, 1.64, 24.41], [9.23, 10.0, 24.41], [4.08, 6.67, 26.03], [10.53, 8.2, 26.11], [2.31, 0.28, 26.11], [1.29, 4.11, 26.24], [6.74, 9.36, 26.24], [5.09, 2.95, 26.36], [7.76, 5.53, 26.36], [9.14, 1.42, 26.44], [5.98, 6.85, 28.12], [3.75, 4.73, 28.03], [6.51, 4.09, 28.44], [4.46, 8.91, 29.28], [1.72, 6.35, 29.17], [8.22, 7.86, 29.59], [2.58, 2.49, 29.27], [6.41, 1.48, 29.49], [9.07, 4.12, 29.74], [4.29, 6.3, 30.31], [4.78, 3.51, 30.61], [6.91, 5.63, 30.71], [5.74, 7.37, 32.57], [2.99, 4.78, 32.31], [4.03, 1.11, 32.38], [6.59, 3.65, 32.7], [6.5, 1.7, 53.14], [9.33, 9.5, 53.14], [8.78, 1.69, 53.38], [7.06, 9.54, 53.38], [5.42, 8.16, 51.48], [5.06, 0.42, 51.62], [10.65, 8.27, 51.49], [10.34, 0.25, 51.6], [3.78, 1.66, 51.24], [6.65, 9.56, 51.48], [9.19, 1.66, 51.48], [1.54, 9.56, 51.24], [7.7, 0.39, 51.34], [8.04, 8.26, 51.31], [2.45, 0.37, 51.14], [2.78, 8.25, 51.26], [4.12, 9.53, 49.51], [6.49, 1.67, 49.48], [6.61, 9.6, 49.51], [4.0, 1.66, 49.43], [9.34, 9.53, 49.49], [1.2, 1.68, 49.49], [1.32, 9.57, 49.43], [9.22, 1.64, 49.51], [2.56, 0.28, 47.63], [2.67, 8.15, 47.67], [7.82, 0.28, 47.63], [7.92, 8.15, 47.67], [1.49, 9.56, 47.56], [3.84, 1.68, 47.56], [6.75, 9.56, 47.56], [9.09, 1.68, 47.56], [5.3, 8.33, 47.49], [5.2, 0.46, 47.45], [10.56, 8.33, 47.49], [10.45, 0.46, 47.45], [1.2, 1.68, 45.65], [4.13, 9.57, 45.64], [3.71, 1.71, 45.64], [1.62, 9.54, 45.64], [6.46, 1.68, 45.65], [9.38, 9.57, 45.64], [8.97, 1.71, 45.64], [6.87, 9.54, 45.64], [10.73, 8.17, 43.8], [10.26, 0.29, 43.84], [5.47, 8.17, 43.8], [5.01, 0.29, 43.84], [9.09, 1.69, 43.72], [1.49, 9.57, 43.72], [3.84, 1.69, 43.72], [6.75, 9.57, 43.72], [2.39, 0.47, 43.65], [2.85, 8.35, 43.61], [7.64, 0.47, 43.65], [8.11, 8.35, 43.61], [9.37, 9.57, 41.81], [1.22, 1.7, 41.8], [1.37, 9.6, 41.8], [9.22, 1.67, 41.8], [4.11, 9.57, 41.81], [6.47, 1.7, 41.8], [6.63, 9.6, 41.8], [3.96, 1.67, 41.8], [7.82, 0.3, 39.96], [7.92, 8.17, 40.0], [2.56, 0.3, 39.96], [2.67, 8.17, 40.0], [6.75, 9.58, 39.89], [9.08, 1.7, 39.88], [1.51, 9.58, 39.88], [3.84, 1.7, 39.89], [10.56, 8.35, 39.81], [10.45, 0.47, 39.74], [5.3, 8.36, 39.82], [5.2, 0.48, 39.76], [6.47, 1.7, 37.93], [9.41, 9.61, 37.96], [8.95, 1.76, 37.92], [6.92, 9.55, 38.0], [1.19, 1.71, 37.96], [4.12, 9.6, 37.93], [3.68, 1.74, 38.0], [1.63, 9.53, 37.93], [5.4, 8.26, 36.24], [5.09, 0.38, 36.2], [10.64, 8.27, 36.1], [10.34, 0.38, 36.15], [4.08, 6.97, 36.2], [6.7, 9.58, 36.19], [9.18, 6.99, 35.95], [1.58, 9.59, 35.98], [7.72, 0.37, 35.95], [8.01, 8.39, 35.78], [2.45, 0.47, 35.97], [2.78, 8.22, 35.84], [9.4, 9.68, 34.29], [1.35, 7.03, 34.32], [1.17, 9.59, 34.07], [9.58, 6.94, 34.03], [6.69, 6.95, 53.14], [9.14, 4.25, 53.14], [8.97, 6.94, 53.38], [6.87, 4.28, 53.38], [5.23, 2.91, 51.48], [5.25, 5.68, 51.62], [10.46, 3.02, 51.49], [10.53, 5.5, 51.6], [3.97, 6.91, 51.24], [6.46, 4.31, 51.48], [9.38, 6.91, 51.48], [1.35, 4.3, 51.24], [7.89, 5.64, 51.34], [7.85, 3.01, 51.31], [2.64, 5.63, 51.14], [2.59, 3.0, 51.26], [3.93, 4.28, 49.51], [6.68, 6.93, 49.48], [6.42, 4.35, 49.51], [4.19, 6.91, 49.43], [9.15, 4.28, 49.49], [1.39, 6.93, 49.49], [1.13, 4.32, 49.43], [9.41, 6.89, 49.51], [2.75, 5.53, 47.63], [2.48, 2.9, 47.67], [8.01, 5.53, 47.63], [7.73, 2.9, 47.67], [1.3, 4.31, 47.56], [4.03, 6.93, 47.56], [6.56, 4.31, 47.56], [9.28, 6.93, 47.56], [5.11, 3.08, 47.49], [5.39, 5.71, 47.45], [10.37, 3.08, 47.49], [10.64, 5.71, 47.45], [1.39, 6.93, 45.65], [3.94, 4.32, 45.64], [3.9, 6.96, 45.64], [1.43, 4.28, 45.64], [6.65, 6.93, 45.65], [9.19, 4.32, 45.64], [9.16, 6.96, 45.64], [6.68, 4.28, 45.64], [10.54, 2.91, 43.8], [10.45, 5.54, 43.84], [5.28, 2.91, 43.8], [5.2, 5.54, 43.84], [9.28, 6.94, 43.72], [1.3, 4.32, 43.72], [4.03, 6.94, 43.72], [6.56, 4.32, 43.72], [2.58, 5.72, 43.65], [2.66, 3.09, 43.61], [7.83, 5.72, 43.65], [7.92, 3.09, 43.61], [9.18, 4.32, 41.81], [1.41, 6.95, 41.8], [1.18, 4.35, 41.8], [9.4, 6.92, 41.8], [3.92, 4.32, 41.81], [6.66, 6.95, 41.8], [6.44, 4.35, 41.8], [4.15, 6.92, 41.8], [8.01, 5.55, 39.96], [7.73, 2.92, 40.0], [2.75, 5.55, 39.96], [2.48, 2.92, 40.0], [6.56, 4.33, 39.89], [9.27, 6.96, 39.88], [1.32, 4.33, 39.88], [4.03, 6.96, 39.89], [10.37, 3.1, 39.8], [10.64, 5.72, 39.73], [5.11, 3.11, 39.82], [5.39, 5.74, 39.76], [6.66, 6.95, 37.94], [9.22, 4.36, 37.96], [9.13, 7.01, 37.91], [6.73, 4.31, 38.0], [1.37, 6.96, 37.97], [3.95, 4.34, 37.93], [3.87, 6.98, 38.01], [1.46, 4.29, 37.92], [5.23, 3.01, 36.25], [5.28, 5.64, 36.2], [10.48, 3.02, 36.11], [10.55, 5.65, 36.12], [3.9, 1.72, 36.18], [6.52, 4.33, 36.19], [9.01, 1.73, 35.96], [1.43, 4.33, 35.97], [7.92, 5.62, 35.95], [7.85, 3.14, 35.83], [2.66, 5.73, 35.93], [2.62, 2.95, 35.82], [9.29, 4.4, 34.35], [1.21, 1.64, 34.29], [1.04, 4.32, 34.07], [9.41, 1.66, 34.06]], "largest_force_eV_per_A": 0.034}, "notes_on_the_results": {"warnings": ["Ta₃I₇'s bare levels, and so the dipole, are those of its partly filled plane, and may be far from a real surface's. So may the line-up, where the crystals hardly bond.", "LaAlO₃'s bare levels, and so the dipole, are those of its partly filled plane, and may be far from a real surface's. So may the line-up, where the crystals hardly bond.", "The comparison with measurements was made on an earlier build than this pair's runs, and wasn't repeated on theirs.", "The comparison with measurements had no search of the whole zone, and took every spin–orbit shift from r²SCAN, so it doesn't test how the edges of LaAlO₃ are found here."], "why_null": "Values of other_endings that aren't known to be sound are left out."}, "run_times": ["structure search with the learned potential PET-MAD and D3 (280 atoms): 1,085 s on 16 vCPUs (AMD EPYC).", "r²SCAN+rVV10 potentials and edges of a bulk crystal in our DFT code, 2 runs (10 to 40 atoms): 9 to 30 s each on 16 vCPUs (Intel Xeon).", "HSE06 band edges of a bulk crystal in our DFT code (40 atoms): 36 s on 60 vCPUs (AMD EPYC).", "HSE06 band edges of a bulk crystal in our DFT code (10 atoms): 6 s on 16 vCPUs (AMD EPYC).", "r²SCAN+rVV10 relaxation of a slab in our DFT code, 3 runs (80 to 280 atoms): 141 to 2,004 s each on 16 vCPUs (AMD EPYC, Intel Xeon).", "r²SCAN+rVV10 single point of a slab in our DFT code, 3 runs (80 to 280 atoms): 87 to 854 s each on 16 vCPUs (Intel Xeon).", "structure search with the learned potential PET-MAD and D3 (280 atoms): 1,304 s on 16 vCPUs (AMD EPYC).", "r²SCAN+rVV10 single point of a slab in our DFT code, 4 runs (200 to 280 atoms): 94 to 1,000 s each on 16 vCPUs (AMD EPYC, Intel Xeon).", "r²SCAN+rVV10 single point of a slab in our DFT code (80 atoms): 447 s on 8 vCPUs (Intel Xeon).", "potentials and band edges of a bulk crystal in our DFT code, in r²SCAN+rVV10, 2 runs (10 to 40 atoms): 7 to 26 s each on 16 vCPUs (AMD EPYC, Intel Xeon).", "r²SCAN+rVV10 relaxation of a slab in our DFT code (280 atoms): 1,584 s on 32 vCPUs (Intel Xeon).", "r²SCAN+rVV10 relaxation of a slab in our DFT code (200 atoms): 133 s on 16 vCPUs (AMD EPYC).", "energies of bare slabs, with their faces cut and relaxed, in the learned potential PET-MAD with D3 (200 atoms): 79 s on 4 vCPUs (AMD EPYC).", "HSE06 band edges of Ta₃I₇, at listed points and over the zone, in our DFT code (40 atoms): 159 s on 16 vCPUs (Intel Xeon).", "HSE06 band edges of LaAlO₃, at listed points and over the zone, in our DFT code (10 atoms): 15 s on 16 vCPUs (AMD EPYC)."]}